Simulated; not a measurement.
{"series": "Adsorption of AlMe3 on the Cl-ended (100) faces of Si and Ge", "what_changes": "the share of Ge", "about": "These values are gathered from the members' own records, and the series may have further members that aren't given here. A pair of members is compared in the methods that have both. The methods disagree on it if two put it in opposite orders, each by more than any stated margin, and it's otherwise too close to tell if one is within that margin. Signs are counted likewise. A percentage is null where the mean size is within the margin. Agreement between methods doesn't show that they're right.", "quantities": [{"quantity": "adsorption energy, in eV", "methods_and_checks": ["Plane-wave PAW DFT, with one adsorbate in a periodic slab's cell. A learned potential proposed the poses, r²SCAN+rVV10 relaxed the best, and the other functionals took its lowest structure, which they relaxed again on metals and left as it was elsewhere, so another form may be lower in them. Each value is for the lowest structure found in which the adsorbate stays whole, counted from the clean slab and the free adsorbate, and is negative for binding. A member that reacted in every start, or in effect in its lowest structure, is missing. Reactions weren't searched for and no barrier was calculated, so a member with no remark on a lower product may be only metastable too. Members can also differ in their cell, as each one's coverage shows, and unlike surfaces in their slab's thickness and in how fully they're ended."], "members": [{"member": "Si(100)-(2×1), with one Cl on each dimer atom", "note": "0.8 per nm²; no bond to the surface; counted from the monomer, though its vapour can be largely dimers; the search also met a lower product of a reaction, at -1.43 eV in r²SCAN+rVV10; its class is unchecked against measurements", "r²SCAN+rVV10": -0.38, "rev-vdW-DF2": -0.34, "RPBE-D3": -0.31, "HSE06-D3": -0.43, "ωB97M-V": -0.42}, {"member": "Si₀.₅Ge₀.₅(100)-(2×1), with one Cl on each dimer atom", "note": "0.8 per nm²; Al partly bonded to the surface's Cl at 2.77 Å; counted from the monomer, though its vapour can be largely dimers; the search also met a lower product of a reaction, at -1.64 eV in r²SCAN+rVV10; its class is unchecked against measurements", "r²SCAN+rVV10": -0.43, "rev-vdW-DF2": -0.37, "RPBE-D3": -0.32, "HSE06-D3": -0.47, "ωB97M-V": -0.45}, {"member": "Ge(100)-(2×1), with one Cl on each dimer atom", "note": "0.8 per nm²; Al partly bonded to the surface's Cl at 2.81 Å; counted from the monomer, though its vapour can be largely dimers; the search also met a lower product of a reaction, at -1.80 eV in r²SCAN+rVV10; its class is unchecked against measurements", "r²SCAN+rVV10": -0.4, "rev-vdW-DF2": -0.35, "RPBE-D3": -0.31, "HSE06-D3": -0.44, "ωB97M-V": -0.41}], "agreement": {"margin": 0.05, "all methods": {"on_each_member's_sign": {"agree": 3, "disagree": 0}, "on_each_pair's_order": {"agree": 0, "disagree": 0, "too_close_to_tell": 3}}, "rev-vdW-DF2 against r²SCAN+rVV10": {"on_each_member's_sign": {"agree": 3, "disagree": 0}, "on_each_pair's_order": {"agree": 0, "disagree": 0, "too_close_to_tell": 3}, "mean_difference": 0.05, "mean_absolute_difference_as_percent_of_the_mean_size": 12.4, "mean_absolute_difference_in_changes_between_members_as_percent_of_their_mean_size": null}, "RPBE-D3 against r²SCAN+rVV10": {"on_each_member's_sign": {"agree": 3, "disagree": 0}, "on_each_pair's_order": {"agree": 0, "disagree": 0, "too_close_to_tell": 3}, "mean_difference": 0.09, "mean_absolute_difference_as_percent_of_the_mean_size": 22.3, "mean_absolute_difference_in_changes_between_members_as_percent_of_their_mean_size": null}, "HSE06-D3 against r²SCAN+rVV10": {"on_each_member's_sign": {"agree": 3, "disagree": 0}, "on_each_pair's_order": {"agree": 0, "disagree": 0, "too_close_to_tell": 3}, "mean_difference": -0.0433, "mean_absolute_difference_as_percent_of_the_mean_size": 10.7, "mean_absolute_difference_in_changes_between_members_as_percent_of_their_mean_size": null}, "ωB97M-V against r²SCAN+rVV10": {"on_each_member's_sign": {"agree": 3, "disagree": 0}, "on_each_pair's_order": {"agree": 0, "disagree": 0, "too_close_to_tell": 3}, "mean_difference": -0.0233, "mean_absolute_difference_as_percent_of_the_mean_size": 5.8, "mean_absolute_difference_in_changes_between_members_as_percent_of_their_mean_size": null}}}]}